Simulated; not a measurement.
{"series": "Thermal ALD from Rh(CH2CHCH2)3 and H2", "what_changes": "the film or its face", "about": "These values are gathered from the members' own records, and the series may have further members that aren't given here. A pair of members is compared in the methods that have both. The methods disagree on it if two put it in opposite orders, each by more than any stated margin, and it's otherwise too close to tell if one is within that margin. Signs are counted likewise. A percentage is null where the mean size is within the margin. Agreement between methods doesn't show that they're right.", "quantities": [{"quantity": "the lowest temperature at which the film grows, limited or not, in K", "methods_and_checks": ["Our own mean-field simulations of thermal ALD on one face of the film, every 25 °C from 50 to 650 °C, with rate constants from plane-wave DFT: rev-vdW-DF2's structures and vibrations, and each functional's single points. Doses are 10 Pa of the precursor for 2 s and 100 Pa of each co-reactant for 10 s. optB88-vdW is close kin to rev-vdW-DF2, and RPBE has no dispersion, which can give a molecule a false barrier to landing. The model has only the film's own surface and buries free carbon only where a quantity says so, so it can miss the decomposition that ends a real window. It assumes that by-products never return, so that an uphill cycle can run, that a dose of Si or B limits itself, and that just one layer of a compound film can react in a cycle, and mixes freely. It also assumes that H and a co-reactant's own species don't crowd the precursor's, though in DFT's layers they do. Many windows rest on that, so a note gives rev-vdW-DF2's value with shared crowding where it differs. Each cycle has its own list of steps, whose choice can change a carbon-bearing precursor's growth hundreds of times, and decide whether there is any. A full layer can jam, since a step's products need their whole size in it, which can give a false lack of growth. Growth can be very sensitive to those sizes: making one residue 7% smaller cut one cycle's a hundredfold, and giving fragments that differ only in H their own sizes, in place of one, moved some onsets by over 200 K, in several functionals alike. Growth counts as the film's where it's near its composition, the precursor doesn't go on depositing with its residues, and no one foreign solid stays favoured, with over one atom a nm² of its foreign elements on the face, through all the doses (in unlimited growth, the precursor's) of the last cycle, or of most of the last ones where they swing. One usually is after some dose, so a real film may be impure. Growth doesn't count as self-limited where a longer dose of the precursor, or of a co-reactant with Al or Zn, was found to raise the deposit steeply, to several layers. All four functionals put every checked deposition from a halide, a carbonyl or RuO4 too far uphill, by about half of its enthalpy's mean size, so a lack of growth, or etching, may be false even where they agree. This model missed our pass mark against published processes (70% of each outcome right, and temperatures within 50 K, better than guessing their median and 75% in order). So did an earlier version, whose cases guided its changes. It ran at its own doses, on flat faces, and is fitted to no case, but wasn't built blind to any. Growth counted, self-limited or not, at any temperature that the paper tried, unless one foreign solid stayed favoured. The figures are rev-vdW-DF2's. Its new cases are too few for a pass. Of 6 processes that grew the metal, it grew it in 3, but all of those are just old cases with one more dose. In 6 that grew an oxide or a nitride, it grew no metal, but nothing else either. For 7 precursors, its temperatures of decomposition were a mean 219 K from the published ones (42% of the absolute temperature; +162 K with its sign), or 120 K (23%; +40 K) if their carbon can become graphite, against 85 K for guessing their median. Many of the published ones are only upper bounds, and one is disputed. On the old cases, which are no test of the changes, it grew the metal in 19 of the 24 that did (RPBE in 4, and rev-vdW-DF2 in 2 if every adsorbate crowds every other), and wrongly in 3 of the 11 that didn't. It was off by 78 K (16%; +58 K) in 18 lowest reported temperatures of growth, against 47 K for guessing, and by 267 K (50%; +255 K) in 8 of decomposition, or 126 K (24%; +37 K) with graphite, against 86 K. Temperatures outside 50 to 650 °C count as those ends, and without graphite 9 of the 15 precursors didn't decompose below 650 °C. Most of the processes that grew the metal burn the ligands of Ru, Rh or Ir, and none confirms the model's growth from a chloride, or of a silicide or an aluminide. The model also missed our pass mark on published processes for Co, Cu, Ni, Pt, W and four nitrides, with no silicide or aluminide among them. They were listed beforehand, but the model was then changed after runs on closely related cycles, and a few weren't calculated. In rev-vdW-DF2 it grew the metal in 13 of 15 that did (7 if every adsorbate crowds every other, and 4 in RPBE), though two of those were only a Cu precursor's own decomposition. The count stayed at 13 until more of nitrogen's steps were added, which made it 14, but that came after these results had been seen, so the gain is no test. It grew the metal in just 2 of 12 more that had been set aside as poorer tests. It grew a conducting nitride in 2 of 10 that did, and only from 450 °C. Of 28 that gave an oxide, another nitride or nothing, it wrongly grew the conductor in 11 (4 with that crowding), and nothing in 14. With O₂ or O₃ as the only co-reactant, all 12 processes of Co, Cu, Ni and W really gave oxides, but it gave the metal in 7. It was off by a mean 122 K (23% of the absolute temperature; +89 K with its sign) in 11 lowest reported temperatures of growth, most of all on the nitrides, against 79 K for guessing their median. In 11 temperatures of decomposition, many only bounds and none on Cu or Ni, it was off by 264 K (51%; +264 K), or 135 K (26%; +84 K) with graphite, against 66 K. Those figures count as 650 °C the 2 that didn't grow below that, and the 7 that didn't decompose (1 with graphite)."], "members": [{"member": "Rh(100)", "note": "None up to 923 K in RPBE. Perhaps lower in rev-vdW-DF2, r²SCAN+rVV10 and optB88-vdW. With shared crowding, 773 K. At 250 °C rev-vdW-DF2 favours solid C after Rh(CH2CHCH2)3, by 0.79 eV an atom. The model keeps such atoms on top, for another dose to remove, so a real film may be less pure, or that solid. As the precursor lands, a ligand already lets go of much of its hold on the metal, so its binding includes that, and its first barriers aren't those of the whole molecule. Whether a search finds such a form is partly chance, and can make similar precursors' binding differ by over 2 eV. The precursor's carbon has no sink in the model's main runs, so any that stays shuts the face, and limits the growth by assumption. A lack of deposition by the precursor alone, or a window's upper end, is therefore no sign that it's stable. In the other limit, if its carbon can also become graphite with no barrier, which may be too easy, the precursor alone first goes on depositing at 200 °C in rev-vdW-DF2. Only bare C atoms and chains become graphite, so any other fragments can jam the face, and delay that by over 100 K. Near or below the simulated amounts of C*, DFT's layers rebuild the face or react, so their saturation is unsure, and a real face may go on reacting.", "rev-vdW-DF2": 323.0, "r²SCAN+rVV10": 323.0, "optB88-vdW": 323.0}, {"member": "Rh(111)", "note": "Perhaps lower in rev-vdW-DF2, r²SCAN+rVV10, optB88-vdW and RPBE. At 250 °C rev-vdW-DF2 favours solid C after Rh(CH2CHCH2)3, by 1.16 eV an atom. The model keeps such atoms on top, for another dose to remove, so a real film may be less pure, or that solid. As the precursor lands, a ligand already lets go of much of its hold on the metal, so its binding includes that, and its first barriers aren't those of the whole molecule. Whether a search finds such a form is partly chance, and can make similar precursors' binding differ by over 2 eV. The precursor's carbon has no sink in the model's main runs, so any that stays shuts the face, and limits the growth by assumption. A lack of deposition by the precursor alone, or a window's upper end, is therefore no sign that it's stable. In the other limit, if its carbon can also become graphite with no barrier, which may be too easy, the precursor alone first goes on depositing at 175 °C in rev-vdW-DF2. Only bare C atoms and chains become graphite, so any other fragments can jam the face, and delay that by over 100 K.", "rev-vdW-DF2": 323.0, "r²SCAN+rVV10": 323.0, "optB88-vdW": 323.0, "RPBE": 323.0}, {"member": "Rh(211)", "note": "Perhaps lower in rev-vdW-DF2, r²SCAN+rVV10 and optB88-vdW. At 250 °C rev-vdW-DF2 favours solid C after Rh(CH2CHCH2)3, by 1.02 eV an atom. The model keeps such atoms on top, for another dose to remove, so a real film may be less pure, or that solid. In the model all sites are alike, and each fragment and top has the best place that was found, so on this face every site can act as the step's edge, and the terraces have no paths of their own. As the precursor lands, a ligand already lets go of much of its hold on the metal, so its binding includes that, and its first barriers aren't those of the whole molecule. Whether a search finds such a form is partly chance, and can make similar precursors' binding differ by over 2 eV. The precursor's carbon has no sink in the model's main runs, so any that stays shuts the face, and limits the growth by assumption. A lack of deposition by the precursor alone, or a window's upper end, is therefore no sign that it's stable. In the other limit, if its carbon can also become graphite with no barrier, which may be too easy, the precursor alone first goes on depositing at 225 °C in rev-vdW-DF2. Only bare C atoms and chains become graphite, so any other fragments can jam the face, and delay that by over 100 K.", "rev-vdW-DF2": 323.0, "r²SCAN+rVV10": 323.0, "optB88-vdW": 323.0, "RPBE": 448.0}], "agreement": {"margin": 25.0, "all methods but RPBE": {"on_each_member's_sign": {"agree": 3, "disagree": 0}, "on_each_pair's_order": {"agree": 0, "disagree": 0, "too_close_to_tell": 3}}, "all methods": {"on_each_member's_sign": {"agree": 3, "disagree": 0}, "on_each_pair's_order": {"agree": 0, "disagree": 0, "too_close_to_tell": 3}}, "r²SCAN+rVV10 against rev-vdW-DF2": {"on_each_member's_sign": {"agree": 3, "disagree": 0}, "on_each_pair's_order": {"agree": 0, "disagree": 0, "too_close_to_tell": 3}, "mean_difference": 0.0, "mean_absolute_difference_as_percent_of_the_mean_size": 0.0, "mean_absolute_difference_in_changes_between_members_as_percent_of_their_mean_size": null}, "optB88-vdW against rev-vdW-DF2": {"on_each_member's_sign": {"agree": 3, "disagree": 0}, "on_each_pair's_order": {"agree": 0, "disagree": 0, "too_close_to_tell": 3}, "mean_difference": 0.0, "mean_absolute_difference_as_percent_of_the_mean_size": 0.0, "mean_absolute_difference_in_changes_between_members_as_percent_of_their_mean_size": null}, "RPBE against rev-vdW-DF2": {"on_each_member's_sign": {"agree": 2, "disagree": 0}, "on_each_pair's_order": {"agree": 0, "disagree": 0, "too_close_to_tell": 1}, "mean_difference": 62.5, "mean_absolute_difference_as_percent_of_the_mean_size": 19.3, "mean_absolute_difference_in_changes_between_members_as_percent_of_their_mean_size": null}}}, {"quantity": "the lowest temperature at which one dose of the precursor by itself leaves a C atom a nm² in broken ligands, in K", "methods_and_checks": ["Our own mean-field simulations of thermal ALD on one face of the film, every 25 °C from 50 to 650 °C, with rate constants from plane-wave DFT: rev-vdW-DF2's structures and vibrations, and each functional's single points. Doses are 10 Pa of the precursor for 2 s and 100 Pa of each co-reactant for 10 s. optB88-vdW is close kin to rev-vdW-DF2, and RPBE has no dispersion, which can give a molecule a false barrier to landing. The model has only the film's own surface and buries free carbon only where a quantity says so, so it can miss the decomposition that ends a real window. It assumes that by-products never return, so that an uphill cycle can run, that a dose of Si or B limits itself, and that just one layer of a compound film can react in a cycle, and mixes freely. It also assumes that H and a co-reactant's own species don't crowd the precursor's, though in DFT's layers they do. Many windows rest on that, so a note gives rev-vdW-DF2's value with shared crowding where it differs. Each cycle has its own list of steps, whose choice can change a carbon-bearing precursor's growth hundreds of times, and decide whether there is any. A full layer can jam, since a step's products need their whole size in it, which can give a false lack of growth. Growth can be very sensitive to those sizes: making one residue 7% smaller cut one cycle's a hundredfold, and giving fragments that differ only in H their own sizes, in place of one, moved some onsets by over 200 K, in several functionals alike. Growth counts as the film's where it's near its composition, the precursor doesn't go on depositing with its residues, and no one foreign solid stays favoured, with over one atom a nm² of its foreign elements on the face, through all the doses (in unlimited growth, the precursor's) of the last cycle, or of most of the last ones where they swing. One usually is after some dose, so a real film may be impure. Growth doesn't count as self-limited where a longer dose of the precursor, or of a co-reactant with Al or Zn, was found to raise the deposit steeply, to several layers. All four functionals put every checked deposition from a halide, a carbonyl or RuO4 too far uphill, by about half of its enthalpy's mean size, so a lack of growth, or etching, may be false even where they agree. This model missed our pass mark against published processes (70% of each outcome right, and temperatures within 50 K, better than guessing their median and 75% in order). So did an earlier version, whose cases guided its changes. It ran at its own doses, on flat faces, and is fitted to no case, but wasn't built blind to any. Growth counted, self-limited or not, at any temperature that the paper tried, unless one foreign solid stayed favoured. The figures are rev-vdW-DF2's. Its new cases are too few for a pass. Of 6 processes that grew the metal, it grew it in 3, but all of those are just old cases with one more dose. In 6 that grew an oxide or a nitride, it grew no metal, but nothing else either. For 7 precursors, its temperatures of decomposition were a mean 219 K from the published ones (42% of the absolute temperature; +162 K with its sign), or 120 K (23%; +40 K) if their carbon can become graphite, against 85 K for guessing their median. Many of the published ones are only upper bounds, and one is disputed. On the old cases, which are no test of the changes, it grew the metal in 19 of the 24 that did (RPBE in 4, and rev-vdW-DF2 in 2 if every adsorbate crowds every other), and wrongly in 3 of the 11 that didn't. It was off by 78 K (16%; +58 K) in 18 lowest reported temperatures of growth, against 47 K for guessing, and by 267 K (50%; +255 K) in 8 of decomposition, or 126 K (24%; +37 K) with graphite, against 86 K. Temperatures outside 50 to 650 °C count as those ends, and without graphite 9 of the 15 precursors didn't decompose below 650 °C. Most of the processes that grew the metal burn the ligands of Ru, Rh or Ir, and none confirms the model's growth from a chloride, or of a silicide or an aluminide. The model also missed our pass mark on published processes for Co, Cu, Ni, Pt, W and four nitrides, with no silicide or aluminide among them. They were listed beforehand, but the model was then changed after runs on closely related cycles, and a few weren't calculated. In rev-vdW-DF2 it grew the metal in 13 of 15 that did (7 if every adsorbate crowds every other, and 4 in RPBE), though two of those were only a Cu precursor's own decomposition. The count stayed at 13 until more of nitrogen's steps were added, which made it 14, but that came after these results had been seen, so the gain is no test. It grew the metal in just 2 of 12 more that had been set aside as poorer tests. It grew a conducting nitride in 2 of 10 that did, and only from 450 °C. Of 28 that gave an oxide, another nitride or nothing, it wrongly grew the conductor in 11 (4 with that crowding), and nothing in 14. With O₂ or O₃ as the only co-reactant, all 12 processes of Co, Cu, Ni and W really gave oxides, but it gave the metal in 7. It was off by a mean 122 K (23% of the absolute temperature; +89 K with its sign) in 11 lowest reported temperatures of growth, most of all on the nitrides, against 79 K for guessing their median. In 11 temperatures of decomposition, many only bounds and none on Cu or Ni, it was off by 264 K (51%; +264 K), or 135 K (26%; +84 K) with graphite, against 66 K. Those figures count as 650 °C the 2 that didn't grow below that, and the 7 that didn't decompose (1 with graphite)."], "members": [{"member": "Rh(100)", "note": "Perhaps lower in rev-vdW-DF2, r²SCAN+rVV10, optB88-vdW and RPBE. As the precursor lands, a ligand already lets go of much of its hold on the metal, so its binding includes that, and its first barriers aren't those of the whole molecule. Whether a search finds such a form is partly chance, and can make similar precursors' binding differ by over 2 eV. The precursor's carbon has no sink in the model's main runs, so any that stays shuts the face, and limits the growth by assumption. A lack of deposition by the precursor alone, or a window's upper end, is therefore no sign that it's stable. In the other limit, if its carbon can also become graphite with no barrier, which may be too easy, the precursor alone first goes on depositing at 200 °C in rev-vdW-DF2. Only bare C atoms and chains become graphite, so any other fragments can jam the face, and delay that by over 100 K. Near or below the simulated amounts of C*, DFT's layers rebuild the face or react, so their saturation is unsure, and a real face may go on reacting.", "rev-vdW-DF2": 323.0, "r²SCAN+rVV10": 323.0, "optB88-vdW": 323.0, "RPBE": 323.0}, {"member": "Rh(111)", "note": "Perhaps lower in rev-vdW-DF2, r²SCAN+rVV10, optB88-vdW and RPBE. As the precursor lands, a ligand already lets go of much of its hold on the metal, so its binding includes that, and its first barriers aren't those of the whole molecule. Whether a search finds such a form is partly chance, and can make similar precursors' binding differ by over 2 eV. The precursor's carbon has no sink in the model's main runs, so any that stays shuts the face, and limits the growth by assumption. A lack of deposition by the precursor alone, or a window's upper end, is therefore no sign that it's stable. In the other limit, if its carbon can also become graphite with no barrier, which may be too easy, the precursor alone first goes on depositing at 175 °C in rev-vdW-DF2. Only bare C atoms and chains become graphite, so any other fragments can jam the face, and delay that by over 100 K.", "rev-vdW-DF2": 323.0, "r²SCAN+rVV10": 323.0, "optB88-vdW": 323.0, "RPBE": 323.0}, {"member": "Rh(211)", "note": "Perhaps lower in rev-vdW-DF2, r²SCAN+rVV10, optB88-vdW and RPBE. In the model all sites are alike, and each fragment and top has the best place that was found, so on this face every site can act as the step's edge, and the terraces have no paths of their own. As the precursor lands, a ligand already lets go of much of its hold on the metal, so its binding includes that, and its first barriers aren't those of the whole molecule. Whether a search finds such a form is partly chance, and can make similar precursors' binding differ by over 2 eV. The precursor's carbon has no sink in the model's main runs, so any that stays shuts the face, and limits the growth by assumption. A lack of deposition by the precursor alone, or a window's upper end, is therefore no sign that it's stable. In the other limit, if its carbon can also become graphite with no barrier, which may be too easy, the precursor alone first goes on depositing at 225 °C in rev-vdW-DF2. Only bare C atoms and chains become graphite, so any other fragments can jam the face, and delay that by over 100 K.", "rev-vdW-DF2": 323.0, "r²SCAN+rVV10": 323.0, "optB88-vdW": 323.0, "RPBE": 323.0}], "agreement": {"margin": 25.0, "all methods but RPBE": {"on_each_member's_sign": {"agree": 3, "disagree": 0}, "on_each_pair's_order": {"agree": 0, "disagree": 0, "too_close_to_tell": 3}}, "all methods": {"on_each_member's_sign": {"agree": 3, "disagree": 0}, "on_each_pair's_order": {"agree": 0, "disagree": 0, "too_close_to_tell": 3}}, "r²SCAN+rVV10 against rev-vdW-DF2": {"on_each_member's_sign": {"agree": 3, "disagree": 0}, "on_each_pair's_order": {"agree": 0, "disagree": 0, "too_close_to_tell": 3}, "mean_difference": 0.0, "mean_absolute_difference_as_percent_of_the_mean_size": 0.0, "mean_absolute_difference_in_changes_between_members_as_percent_of_their_mean_size": null}, "optB88-vdW against rev-vdW-DF2": {"on_each_member's_sign": {"agree": 3, "disagree": 0}, "on_each_pair's_order": {"agree": 0, "disagree": 0, "too_close_to_tell": 3}, "mean_difference": 0.0, "mean_absolute_difference_as_percent_of_the_mean_size": 0.0, "mean_absolute_difference_in_changes_between_members_as_percent_of_their_mean_size": null}, "RPBE against rev-vdW-DF2": {"on_each_member's_sign": {"agree": 3, "disagree": 0}, "on_each_pair's_order": {"agree": 0, "disagree": 0, "too_close_to_tell": 3}, "mean_difference": 0.0, "mean_absolute_difference_as_percent_of_the_mean_size": 0.0, "mean_absolute_difference_in_changes_between_members_as_percent_of_their_mean_size": null}}}, {"quantity": "the lowest temperature at which the precursor by itself goes on depositing if its carbon can also become graphite with no barrier, in K", "methods_and_checks": ["Our own mean-field simulations of thermal ALD on one face of the film, every 25 °C from 50 to 650 °C, with rate constants from plane-wave DFT: rev-vdW-DF2's structures and vibrations, and each functional's single points. Doses are 10 Pa of the precursor for 2 s and 100 Pa of each co-reactant for 10 s. optB88-vdW is close kin to rev-vdW-DF2, and RPBE has no dispersion, which can give a molecule a false barrier to landing. The model has only the film's own surface and buries free carbon only where a quantity says so, so it can miss the decomposition that ends a real window. It assumes that by-products never return, so that an uphill cycle can run, that a dose of Si or B limits itself, and that just one layer of a compound film can react in a cycle, and mixes freely. It also assumes that H and a co-reactant's own species don't crowd the precursor's, though in DFT's layers they do. Many windows rest on that, so a note gives rev-vdW-DF2's value with shared crowding where it differs. Each cycle has its own list of steps, whose choice can change a carbon-bearing precursor's growth hundreds of times, and decide whether there is any. A full layer can jam, since a step's products need their whole size in it, which can give a false lack of growth. Growth can be very sensitive to those sizes: making one residue 7% smaller cut one cycle's a hundredfold, and giving fragments that differ only in H their own sizes, in place of one, moved some onsets by over 200 K, in several functionals alike. Growth counts as the film's where it's near its composition, the precursor doesn't go on depositing with its residues, and no one foreign solid stays favoured, with over one atom a nm² of its foreign elements on the face, through all the doses (in unlimited growth, the precursor's) of the last cycle, or of most of the last ones where they swing. One usually is after some dose, so a real film may be impure. Growth doesn't count as self-limited where a longer dose of the precursor, or of a co-reactant with Al or Zn, was found to raise the deposit steeply, to several layers. All four functionals put every checked deposition from a halide, a carbonyl or RuO4 too far uphill, by about half of its enthalpy's mean size, so a lack of growth, or etching, may be false even where they agree. This model missed our pass mark against published processes (70% of each outcome right, and temperatures within 50 K, better than guessing their median and 75% in order). So did an earlier version, whose cases guided its changes. It ran at its own doses, on flat faces, and is fitted to no case, but wasn't built blind to any. Growth counted, self-limited or not, at any temperature that the paper tried, unless one foreign solid stayed favoured. The figures are rev-vdW-DF2's. Its new cases are too few for a pass. Of 6 processes that grew the metal, it grew it in 3, but all of those are just old cases with one more dose. In 6 that grew an oxide or a nitride, it grew no metal, but nothing else either. For 7 precursors, its temperatures of decomposition were a mean 219 K from the published ones (42% of the absolute temperature; +162 K with its sign), or 120 K (23%; +40 K) if their carbon can become graphite, against 85 K for guessing their median. Many of the published ones are only upper bounds, and one is disputed. On the old cases, which are no test of the changes, it grew the metal in 19 of the 24 that did (RPBE in 4, and rev-vdW-DF2 in 2 if every adsorbate crowds every other), and wrongly in 3 of the 11 that didn't. It was off by 78 K (16%; +58 K) in 18 lowest reported temperatures of growth, against 47 K for guessing, and by 267 K (50%; +255 K) in 8 of decomposition, or 126 K (24%; +37 K) with graphite, against 86 K. Temperatures outside 50 to 650 °C count as those ends, and without graphite 9 of the 15 precursors didn't decompose below 650 °C. Most of the processes that grew the metal burn the ligands of Ru, Rh or Ir, and none confirms the model's growth from a chloride, or of a silicide or an aluminide. The model also missed our pass mark on published processes for Co, Cu, Ni, Pt, W and four nitrides, with no silicide or aluminide among them. They were listed beforehand, but the model was then changed after runs on closely related cycles, and a few weren't calculated. In rev-vdW-DF2 it grew the metal in 13 of 15 that did (7 if every adsorbate crowds every other, and 4 in RPBE), though two of those were only a Cu precursor's own decomposition. The count stayed at 13 until more of nitrogen's steps were added, which made it 14, but that came after these results had been seen, so the gain is no test. It grew the metal in just 2 of 12 more that had been set aside as poorer tests. It grew a conducting nitride in 2 of 10 that did, and only from 450 °C. Of 28 that gave an oxide, another nitride or nothing, it wrongly grew the conductor in 11 (4 with that crowding), and nothing in 14. With O₂ or O₃ as the only co-reactant, all 12 processes of Co, Cu, Ni and W really gave oxides, but it gave the metal in 7. It was off by a mean 122 K (23% of the absolute temperature; +89 K with its sign) in 11 lowest reported temperatures of growth, most of all on the nitrides, against 79 K for guessing their median. In 11 temperatures of decomposition, many only bounds and none on Cu or Ni, it was off by 264 K (51%; +264 K), or 135 K (26%; +84 K) with graphite, against 66 K. Those figures count as 650 °C the 2 that didn't grow below that, and the 7 that didn't decompose (1 with graphite)."], "members": [{"member": "Rh(100)", "note": "With shared crowding, 498 K. As the precursor lands, a ligand already lets go of much of its hold on the metal, so its binding includes that, and its first barriers aren't those of the whole molecule. Whether a search finds such a form is partly chance, and can make similar precursors' binding differ by over 2 eV. The precursor's carbon has no sink in the model's main runs, so any that stays shuts the face, and limits the growth by assumption. A lack of deposition by the precursor alone, or a window's upper end, is therefore no sign that it's stable. In the other limit, if its carbon can also become graphite with no barrier, which may be too easy, the precursor alone first goes on depositing at 200 °C in rev-vdW-DF2. Only bare C atoms and chains become graphite, so any other fragments can jam the face, and delay that by over 100 K. Near or below the simulated amounts of C*, DFT's layers rebuild the face or react, so their saturation is unsure, and a real face may go on reacting.", "rev-vdW-DF2": 473.0, "r²SCAN+rVV10": 473.0, "optB88-vdW": 473.0, "RPBE": 473.0}, {"member": "Rh(111)", "note": "As the precursor lands, a ligand already lets go of much of its hold on the metal, so its binding includes that, and its first barriers aren't those of the whole molecule. Whether a search finds such a form is partly chance, and can make similar precursors' binding differ by over 2 eV. The precursor's carbon has no sink in the model's main runs, so any that stays shuts the face, and limits the growth by assumption. A lack of deposition by the precursor alone, or a window's upper end, is therefore no sign that it's stable. In the other limit, if its carbon can also become graphite with no barrier, which may be too easy, the precursor alone first goes on depositing at 175 °C in rev-vdW-DF2. Only bare C atoms and chains become graphite, so any other fragments can jam the face, and delay that by over 100 K.", "rev-vdW-DF2": 448.0, "r²SCAN+rVV10": 473.0, "optB88-vdW": 448.0, "RPBE": 423.0}, {"member": "Rh(211)", "note": "In the model all sites are alike, and each fragment and top has the best place that was found, so on this face every site can act as the step's edge, and the terraces have no paths of their own. As the precursor lands, a ligand already lets go of much of its hold on the metal, so its binding includes that, and its first barriers aren't those of the whole molecule. Whether a search finds such a form is partly chance, and can make similar precursors' binding differ by over 2 eV. The precursor's carbon has no sink in the model's main runs, so any that stays shuts the face, and limits the growth by assumption. A lack of deposition by the precursor alone, or a window's upper end, is therefore no sign that it's stable. In the other limit, if its carbon can also become graphite with no barrier, which may be too easy, the precursor alone first goes on depositing at 225 °C in rev-vdW-DF2. Only bare C atoms and chains become graphite, so any other fragments can jam the face, and delay that by over 100 K.", "rev-vdW-DF2": 498.0, "r²SCAN+rVV10": 498.0, "optB88-vdW": 523.0, "RPBE": 473.0}], "agreement": {"margin": 25.0, "all methods but RPBE": {"on_each_member's_sign": {"agree": 3, "disagree": 0}, "on_each_pair's_order": {"agree": 0, "disagree": 0, "too_close_to_tell": 3}}, "all methods": {"on_each_member's_sign": {"agree": 3, "disagree": 0}, "on_each_pair's_order": {"agree": 0, "disagree": 0, "too_close_to_tell": 3}}, "r²SCAN+rVV10 against rev-vdW-DF2": {"on_each_member's_sign": {"agree": 3, "disagree": 0}, "on_each_pair's_order": {"agree": 0, "disagree": 0, "too_close_to_tell": 3}, "mean_difference": 8.33, "mean_absolute_difference_as_percent_of_the_mean_size": 1.8, "mean_absolute_difference_in_changes_between_members_as_percent_of_their_mean_size": 50.0}, "optB88-vdW against rev-vdW-DF2": {"on_each_member's_sign": {"agree": 3, "disagree": 0}, "on_each_pair's_order": {"agree": 1, "disagree": 0, "too_close_to_tell": 2}, "mean_difference": 8.33, "mean_absolute_difference_as_percent_of_the_mean_size": 1.8, "mean_absolute_difference_in_changes_between_members_as_percent_of_their_mean_size": 50.0}, "RPBE against rev-vdW-DF2": {"on_each_member's_sign": {"agree": 3, "disagree": 0}, "on_each_pair's_order": {"agree": 1, "disagree": 0, "too_close_to_tell": 2}, "mean_difference": -16.7, "mean_absolute_difference_as_percent_of_the_mean_size": 3.5, "mean_absolute_difference_in_changes_between_members_as_percent_of_their_mean_size": 50.0}}}, {"quantity": "the width of the film's window of self-limited growth up to 400 °C, in K (25 for each temperature in it)", "methods_and_checks": ["Our own mean-field simulations of thermal ALD on one face of the film, every 25 °C from 50 to 650 °C, with rate constants from plane-wave DFT: rev-vdW-DF2's structures and vibrations, and each functional's single points. Doses are 10 Pa of the precursor for 2 s and 100 Pa of each co-reactant for 10 s. optB88-vdW is close kin to rev-vdW-DF2, and RPBE has no dispersion, which can give a molecule a false barrier to landing. The model has only the film's own surface and buries free carbon only where a quantity says so, so it can miss the decomposition that ends a real window. It assumes that by-products never return, so that an uphill cycle can run, that a dose of Si or B limits itself, and that just one layer of a compound film can react in a cycle, and mixes freely. It also assumes that H and a co-reactant's own species don't crowd the precursor's, though in DFT's layers they do. Many windows rest on that, so a note gives rev-vdW-DF2's value with shared crowding where it differs. Each cycle has its own list of steps, whose choice can change a carbon-bearing precursor's growth hundreds of times, and decide whether there is any. A full layer can jam, since a step's products need their whole size in it, which can give a false lack of growth. Growth can be very sensitive to those sizes: making one residue 7% smaller cut one cycle's a hundredfold, and giving fragments that differ only in H their own sizes, in place of one, moved some onsets by over 200 K, in several functionals alike. Growth counts as the film's where it's near its composition, the precursor doesn't go on depositing with its residues, and no one foreign solid stays favoured, with over one atom a nm² of its foreign elements on the face, through all the doses (in unlimited growth, the precursor's) of the last cycle, or of most of the last ones where they swing. One usually is after some dose, so a real film may be impure. Growth doesn't count as self-limited where a longer dose of the precursor, or of a co-reactant with Al or Zn, was found to raise the deposit steeply, to several layers. All four functionals put every checked deposition from a halide, a carbonyl or RuO4 too far uphill, by about half of its enthalpy's mean size, so a lack of growth, or etching, may be false even where they agree. This model missed our pass mark against published processes (70% of each outcome right, and temperatures within 50 K, better than guessing their median and 75% in order). So did an earlier version, whose cases guided its changes. It ran at its own doses, on flat faces, and is fitted to no case, but wasn't built blind to any. Growth counted, self-limited or not, at any temperature that the paper tried, unless one foreign solid stayed favoured. The figures are rev-vdW-DF2's. Its new cases are too few for a pass. Of 6 processes that grew the metal, it grew it in 3, but all of those are just old cases with one more dose. In 6 that grew an oxide or a nitride, it grew no metal, but nothing else either. For 7 precursors, its temperatures of decomposition were a mean 219 K from the published ones (42% of the absolute temperature; +162 K with its sign), or 120 K (23%; +40 K) if their carbon can become graphite, against 85 K for guessing their median. Many of the published ones are only upper bounds, and one is disputed. On the old cases, which are no test of the changes, it grew the metal in 19 of the 24 that did (RPBE in 4, and rev-vdW-DF2 in 2 if every adsorbate crowds every other), and wrongly in 3 of the 11 that didn't. It was off by 78 K (16%; +58 K) in 18 lowest reported temperatures of growth, against 47 K for guessing, and by 267 K (50%; +255 K) in 8 of decomposition, or 126 K (24%; +37 K) with graphite, against 86 K. Temperatures outside 50 to 650 °C count as those ends, and without graphite 9 of the 15 precursors didn't decompose below 650 °C. Most of the processes that grew the metal burn the ligands of Ru, Rh or Ir, and none confirms the model's growth from a chloride, or of a silicide or an aluminide. The model also missed our pass mark on published processes for Co, Cu, Ni, Pt, W and four nitrides, with no silicide or aluminide among them. They were listed beforehand, but the model was then changed after runs on closely related cycles, and a few weren't calculated. In rev-vdW-DF2 it grew the metal in 13 of 15 that did (7 if every adsorbate crowds every other, and 4 in RPBE), though two of those were only a Cu precursor's own decomposition. The count stayed at 13 until more of nitrogen's steps were added, which made it 14, but that came after these results had been seen, so the gain is no test. It grew the metal in just 2 of 12 more that had been set aside as poorer tests. It grew a conducting nitride in 2 of 10 that did, and only from 450 °C. Of 28 that gave an oxide, another nitride or nothing, it wrongly grew the conductor in 11 (4 with that crowding), and nothing in 14. With O₂ or O₃ as the only co-reactant, all 12 processes of Co, Cu, Ni and W really gave oxides, but it gave the metal in 7. It was off by a mean 122 K (23% of the absolute temperature; +89 K with its sign) in 11 lowest reported temperatures of growth, most of all on the nitrides, against 79 K for guessing their median. In 11 temperatures of decomposition, many only bounds and none on Cu or Ni, it was off by 264 K (51%; +264 K), or 135 K (26%; +84 K) with graphite, against 66 K. Those figures count as 650 °C the 2 that didn't grow below that, and the 7 that didn't decompose (1 with graphite)."], "members": [{"member": "Rh(100)", "note": "With shared crowding, 0 K. The precursor's own deposition leaves 100 K of rev-vdW-DF2's window if its carbon can also become graphite with no barrier. At 250 °C rev-vdW-DF2 favours solid C after Rh(CH2CHCH2)3, by 0.79 eV an atom. The model keeps such atoms on top, for another dose to remove, so a real film may be less pure, or that solid. As the precursor lands, a ligand already lets go of much of its hold on the metal, so its binding includes that, and its first barriers aren't those of the whole molecule. Whether a search finds such a form is partly chance, and can make similar precursors' binding differ by over 2 eV. The precursor's carbon has no sink in the model's main runs, so any that stays shuts the face, and limits the growth by assumption. A lack of deposition by the precursor alone, or a window's upper end, is therefore no sign that it's stable. In the other limit, if its carbon can also become graphite with no barrier, which may be too easy, the precursor alone first goes on depositing at 200 °C in rev-vdW-DF2. Only bare C atoms and chains become graphite, so any other fragments can jam the face, and delay that by over 100 K. Near or below the simulated amounts of C*, DFT's layers rebuild the face or react, so their saturation is unsure, and a real face may go on reacting.", "rev-vdW-DF2": 325.0, "r²SCAN+rVV10": 325.0, "optB88-vdW": 50.0, "RPBE": 0.0}, {"member": "Rh(111)", "note": "With shared crowding, 375 K. The precursor's own deposition leaves 75 K of rev-vdW-DF2's window if its carbon can also become graphite with no barrier. At 250 °C rev-vdW-DF2 favours solid C after Rh(CH2CHCH2)3, by 1.16 eV an atom. The model keeps such atoms on top, for another dose to remove, so a real film may be less pure, or that solid. As the precursor lands, a ligand already lets go of much of its hold on the metal, so its binding includes that, and its first barriers aren't those of the whole molecule. Whether a search finds such a form is partly chance, and can make similar precursors' binding differ by over 2 eV. The precursor's carbon has no sink in the model's main runs, so any that stays shuts the face, and limits the growth by assumption. A lack of deposition by the precursor alone, or a window's upper end, is therefore no sign that it's stable. In the other limit, if its carbon can also become graphite with no barrier, which may be too easy, the precursor alone first goes on depositing at 175 °C in rev-vdW-DF2. Only bare C atoms and chains become graphite, so any other fragments can jam the face, and delay that by over 100 K.", "rev-vdW-DF2": 325.0, "r²SCAN+rVV10": 375.0, "optB88-vdW": 225.0, "RPBE": 50.0}, {"member": "Rh(211)", "note": "With shared crowding, 275 K. The precursor's own deposition leaves 150 K of rev-vdW-DF2's window if its carbon can also become graphite with no barrier. At 250 °C rev-vdW-DF2 favours solid C after Rh(CH2CHCH2)3, by 1.02 eV an atom. The model keeps such atoms on top, for another dose to remove, so a real film may be less pure, or that solid. In the model all sites are alike, and each fragment and top has the best place that was found, so on this face every site can act as the step's edge, and the terraces have no paths of their own. As the precursor lands, a ligand already lets go of much of its hold on the metal, so its binding includes that, and its first barriers aren't those of the whole molecule. Whether a search finds such a form is partly chance, and can make similar precursors' binding differ by over 2 eV. The precursor's carbon has no sink in the model's main runs, so any that stays shuts the face, and limits the growth by assumption. A lack of deposition by the precursor alone, or a window's upper end, is therefore no sign that it's stable. In the other limit, if its carbon can also become graphite with no barrier, which may be too easy, the precursor alone first goes on depositing at 225 °C in rev-vdW-DF2. Only bare C atoms and chains become graphite, so any other fragments can jam the face, and delay that by over 100 K.", "rev-vdW-DF2": 350.0, "r²SCAN+rVV10": 375.0, "optB88-vdW": 325.0, "RPBE": 250.0}], "agreement": {"margin": 25.0, "all methods but RPBE": {"on_each_member's_sign": {"agree": 3, "disagree": 0}, "on_each_pair's_order": {"agree": 0, "disagree": 0, "too_close_to_tell": 3}}, "all methods": {"on_each_member's_sign": {"agree": 2, "disagree": 0, "too_close_to_tell": 1}, "on_each_pair's_order": {"agree": 0, "disagree": 0, "too_close_to_tell": 3}}, "r²SCAN+rVV10 against rev-vdW-DF2": {"on_each_member's_sign": {"agree": 3, "disagree": 0}, "on_each_pair's_order": {"agree": 0, "disagree": 0, "too_close_to_tell": 3}, "mean_difference": 25.0, "mean_absolute_difference_as_percent_of_the_mean_size": 7.5, "mean_absolute_difference_in_changes_between_members_as_percent_of_their_mean_size": null}, "optB88-vdW against rev-vdW-DF2": {"on_each_member's_sign": {"agree": 3, "disagree": 0}, "on_each_pair's_order": {"agree": 0, "disagree": 0, "too_close_to_tell": 3}, "mean_difference": -133.0, "mean_absolute_difference_as_percent_of_the_mean_size": 40.0, "mean_absolute_difference_in_changes_between_members_as_percent_of_their_mean_size": null}, "RPBE against rev-vdW-DF2": {"on_each_member's_sign": {"agree": 2, "disagree": 0, "too_close_to_tell": 1}, "on_each_pair's_order": {"agree": 0, "disagree": 0, "too_close_to_tell": 3}, "mean_difference": -233.0, "mean_absolute_difference_as_percent_of_the_mean_size": 70.0, "mean_absolute_difference_in_changes_between_members_as_percent_of_their_mean_size": null}}}]}